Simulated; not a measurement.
{"series": "Adsorption of ZnEt2 on bixbyite In₂O₃(111)", "what_changes": "how the surface is ended", "about": "These values are gathered from the members' own records, and the series may have further members that aren't given here. A pair of members is compared in the methods that have both. The methods disagree on it if two put it in opposite orders, each by more than any stated margin, and it's otherwise too close to tell if one is within that margin. Signs are counted likewise. A percentage is null where the mean size is within the margin. Agreement between methods doesn't show that they're right.", "quantities": [{"quantity": "adsorption energy, in eV", "methods_and_checks": ["Plane-wave PAW DFT, with one adsorbate in a periodic slab's cell. A learned potential proposed the poses, r²SCAN+rVV10 relaxed the best, and the other functionals took its lowest structure, which they relaxed again on metals and left as it was elsewhere, so another form may be lower in them. Each value is for the lowest structure found in which the adsorbate stays whole, counted from the clean slab and the free adsorbate, and is negative for binding. A member that reacted in every start, or in effect in its lowest structure, is missing. Reactions weren't searched for and no barrier was calculated, so a member with no remark on a lower product may be only metastable too. Members can also differ in their cell, as each one's coverage shows, and unlike surfaces in their slab's thickness and in how fully they're ended."], "members": [{"member": "bare bixbyite In₂O₃(111)", "note": "0.6 per nm²; Zn bonded to the surface's O at 2.13 Å; the search also met a lower product of a reaction, at -2.58 eV in r²SCAN+rVV10; that product may have a partly filled band, so its energy may depend more than usual on the coverage; its class is unchecked against measurements; its own record has a doubt", "r²SCAN+rVV10": -1.46, "rev-vdW-DF2": -0.93, "RPBE-D3": -0.84, "HSE06-D3": -1.45, "ωB97M-V": -1.45}, {"member": "fluorinated bixbyite In₂O₃(111), with 3.4 bridging F per nm²", "note": "0.6 per nm²; Zn bonded to the surface's F at 2.01 Å, with 1 In–F bond of the slab opened; the search also met a lower product of a reaction, at -1.45 eV in r²SCAN+rVV10; that product may have a partly filled band, so its energy may depend more than usual on the coverage; its class is unchecked against measurements; its own record has a doubt", "r²SCAN+rVV10": -1.34, "rev-vdW-DF2": -0.75, "RPBE-D3": -0.58, "HSE06-D3": -1.28, "ωB97M-V": -1.22}, {"member": "fluorinated bixbyite In₂O₃(111), with 10.1 F per nm²", "note": "0.6 per nm²; Zn bonded to the surface's F at 1.98 Å; on a denser k-mesh than usual; this state may have a partly filled band, so its energy may depend more than usual on the coverage; the search also met a lower product of a reaction, at -2.03 eV in r²SCAN+rVV10; that product may have a partly filled band, so its energy may depend more than usual on the coverage; its class is unchecked against measurements; its own record has a doubt", "r²SCAN+rVV10": -1.49, "rev-vdW-DF2": -1.42, "RPBE-D3": -1.27}, {"member": "hydroxylated bixbyite In₂O₃(111), with 3.4 bridging OH per nm²", "note": "0.6 per nm²; Zn bonded to the surface's O at 2.01 Å, with 1 In–O bond of the slab opened; the search also met a lower product of a reaction, at -1.71 eV in r²SCAN+rVV10; that product may have a partly filled band, so its energy may depend more than usual on the coverage; its class is unchecked against measurements; its own record has a doubt", "r²SCAN+rVV10": -1.21, "rev-vdW-DF2": -0.64, "RPBE-D3": -0.54, "HSE06-D3": -1.22, "ωB97M-V": -1.13}], "agreement": {"margin": 0.05, "all methods": {"on_each_member's_sign": {"agree": 4, "disagree": 0}, "on_each_pair's_order": {"agree": 4, "disagree": 0, "too_close_to_tell": 2}}, "rev-vdW-DF2 against r²SCAN+rVV10": {"on_each_member's_sign": {"agree": 4, "disagree": 0}, "on_each_pair's_order": {"agree": 5, "disagree": 0, "too_close_to_tell": 1}, "mean_difference": 0.44, "mean_absolute_difference_as_percent_of_the_mean_size": 32.0, "mean_absolute_difference_in_changes_between_members_as_percent_of_their_mean_size": 166.7}, "RPBE-D3 against r²SCAN+rVV10": {"on_each_member's_sign": {"agree": 4, "disagree": 0}, "on_each_pair's_order": {"agree": 4, "disagree": 0, "too_close_to_tell": 2}, "mean_difference": 0.568, "mean_absolute_difference_as_percent_of_the_mean_size": 41.3, "mean_absolute_difference_in_changes_between_members_as_percent_of_their_mean_size": 174.0}, "HSE06-D3 against r²SCAN+rVV10": {"on_each_member's_sign": {"agree": 3, "disagree": 0}, "on_each_pair's_order": {"agree": 3, "disagree": 0}, "mean_difference": 0.02, "mean_absolute_difference_as_percent_of_the_mean_size": 2.0, "mean_absolute_difference_in_changes_between_members_as_percent_of_their_mean_size": 28.0}, "ωB97M-V against r²SCAN+rVV10": {"on_each_member's_sign": {"agree": 3, "disagree": 0}, "on_each_pair's_order": {"agree": 3, "disagree": 0}, "mean_difference": 0.07, "mean_absolute_difference_as_percent_of_the_mean_size": 5.2, "mean_absolute_difference_in_changes_between_members_as_percent_of_their_mean_size": 44.0}}}]}